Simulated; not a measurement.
{"formula": "As2OS2", "space_group": "P-1", "property": "band gap", "method": {"name": "HSE06, without phonons or spin–orbit coupling, but for the values that name the coupling", "program": "dft", "known_error": "In our tests on 150 semiconductors to which it gave 1 to 4 eV, HSE06 missed the measured gap by 0.3 eV on average, and was up to about 1 eV too narrow in ionic ones."}, "notes": ["Coordinates of k are in the reciprocal axes of the conventional cell."], "caution": "The crystal's structure or ground state is in some doubt; see the notes after the results.", "values": {"band_gap_eV": 2.13, "gap_type": "direct", "valence_top_at": "zone-boundary point k = (0.5, 0, 0)", "conduction_bottom_at": "zone-boundary point k = (0.5, 0, 0)", "least_direct_gap_eV": 2.13, "band_gap_with_spin_orbit_eV": 2.12}, "structure": {"cell": {"a": 5.539, "b": 7.959, "c": 10.449, "alpha": 101.62, "beta": 102.68, "gamma": 110.43}, "sites": [["As", "2i", -0.0014, 0.323, 0.3833], ["As", "2i", 0.0592, 0.19, 0.6216], ["As", "2i", 0.3194, 0.3422, 0.0603], ["As", "2i", 0.4062, 0.8884, 0.1657], ["O", "2i", 0.0005, 0.1105, 0.4365], ["O", "2i", 0.0811, 0.4129, 0.5688], ["S", "2i", 0.2204, 0.0549, 0.9041], ["S", "2i", 0.233, 0.5153, 0.9117], ["S", "2i", 0.4722, 0.8116, 0.7017], ["S", "2i", 0.4806, 0.7221, 0.3133]], "relaxed_in": "r²SCAN+rVV10", "starting_structure": "a guess, made by putting other elements into another crystal's structure, and relaxing or resizing it with learned potentials"}, "ground_state": {"method": "r²SCAN+rVV10", "program": "dft", "energy_above_hull_meV_per_atom": 66, "band_gap_eV": 1.55, "magnetic_order": "none"}, "notes_on_the_results": {"notes": ["The gap with spin–orbit coupling is HSE06's, less the 0.01 eV that the coupling takes from the gap in r²SCAN on this structure.", "The remaining notes are on the crystal's structure and ground state.", "Learned potentials relaxed some other structures of this formula and put them higher, and DFT didn't calculate them, so one may still be lower."]}, "run_times": {"this_property": ["HSE06 single point with band energies (20 atoms, 24 k-points, bands at 4 k-points): 31 s on 16 vCPUs (AMD EPYC).", "r²SCAN single point (20 atoms, 24 k-points): 12 s on 4 vCPUs (AMD EPYC).", "r²SCAN single point (20 atoms, 120 k-points): 16 s on 16 vCPUs (AMD EPYC).", "r²SCAN single point with band energies, 3 runs (20 atoms, 24 k-points): from 9 s (bands at 15 k-points) to 17 s (bands at 112 k-points) on 16 vCPUs (AMD EPYC), summing to 36 s.", "r²SCAN+SOC single point with band energies (20 atoms, 24 k-points, with a search for the band edges over many further k-points): 25 s on 16 vCPUs (AMD EPYC).", "Together these used 30 vCPU-minutes.", "Of these, the runs added for a study of the band edges with spin–orbit coupling (methods run: r²SCAN, r²SCAN+SOC) used 21 vCPU-minutes.", "A calculation may also rest on runs that weren't added for it."]}}